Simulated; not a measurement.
{"what": "One O atom of 5 eV hits a free monolayer of h-BN, along the normal, as an ion from a plasma would", "aimed_at": "point 1 of an evenly scattered sequence", "series": "Other records change one of the energy, the projectile, the angle, the aim and the surface.", "method": "Born–Oppenheimer dynamics on r²SCAN forces from plane-wave PAW DFT in VASP, at a cutoff of 400 eV, with the PAW files B_GW, N_GW_new and O_GW_new, the Γ point, Gaussian smearing of 0.08 eV and no dipole correction. Our script moved the atoms by velocity Verlet, with a varying time step. The slab was relaxed in r²SCAN, to forces of 0.01 eV/Å, and starts at rest, with no thermal or zero-point motion. The O arrives as a neutral atom with 5 eV far from the surface, and stands for an ion that has been neutralised on its way in. It starts spin-polarised, and the total spin is free to change. A lower spin is tried as it nears an atom, and is taken once it's the lower state, with the difference going into the projectile's motion. Atoms over 8.1 Å to the side of the first contact have a weak friction, which takes up what would have spread sideways, unless the projectile has touched them or they're off their sites. Spin-polarised states are tried as atoms come loose. They're also tried every 70 steps while a bond is broken. From 200 fs on, up to 32 more trials come every four steps while a recoil of B, C, N, O, S, Se, Mo or W that has been torn from its bonds has no moment, or has come back with a high spin (when a lower one is tried), and up to 20 of them every ten steps while a bond is broken and there's no spin. A torn recoil counts as loose. If a trial's state is lower, and the atom or group that gains the moment is loose, that gets the difference back as motion, having been pulled back by too high a state. Otherwise the difference is lost. Whatever comes clear of the slab is taken out of the cell, and its energy is corrected for the rest of its way by calculating it and the slab apart. The run ends 60 fs after the last atom had 1 eV or was on its way out, or at a limit of time or steps. It goes on for up to 510 fs after the hardest collision while a halogen, or a projectile heavier than He, is driven in and most of the energy is potential, since it may then rebound. If a bond has changed, or the slab has gained or lost an atom, it's then relaxed with its back held, which is a sudden quench.", "surface": "The sheet has the bulk crystal's lattice, and hangs free. The cell is B₇₅N₇₅, over 406 Å², and 0.0 Å thick.", "known_errors": "This is one trajectory, and no yield or mean. The first collision changes smoothly with the aim and the energy, but what leaves and what damage stays can change wholly with a shift of a few tenths of an Å, as a real surface's vibrations would bring. The surface is undamaged, where one under a plasma is soon disordered. The electrons stay in their ground state, so an ion's neutralisation energy and any heating of the electrons are left out. Along the part of its path that lies no more than 1 Å outside the slab, Lindhard and Scharff's formula puts the projectile's loss to them at 0.3 eV (6% of its energy), which is only a rough guide for so slow an atom, and ignores the slab's gap, which should lessen it. A real atom needs spin–orbit coupling to change its total spin, and so may well keep it through a collision in which this one loses it. The usual cells' sizes and frictions were tested with the learned potential NEP89 and a ZBL repulsion, on 780 impacts of Ar at 25 to 75 eV on 13 surfaces, against cells of about 800 to 1,500 atoms, which for the amorphous ones were wider but no deeper. The projectile's fate was the same in 97%, and the energy that it kept differed by a mean 0.4% of the impact's. Where either cell lost an atom off its top, both lost as many in about 70%. The counts of broken bonds differed by 28% of their mean. The sheet has no substrate, which would stiffen it, and could catch or send back what passes through. This sort of impact hasn't been checked against measurements.", "depths": "Depths count down from the host's top, which is the highest atom of its own elements in the slab at rest, outside any loose molecule, and are negative above that. Bonds are judged by distance.", "first_atoms_near_the_line_of_flight_in_r²SCAN": [{"atom": "B", "depth_Å": 0.0, "off_the_line_by_Å": 0.71, "bonded_to": "3 N", "its_shortest_bond_Å": 1.44, "Bader_charge_e": 2.21}, {"atom": "N", "depth_Å": 0.0, "off_the_line_by_Å": 0.73, "bonded_to": "3 B", "its_shortest_bond_Å": 1.44, "Bader_charge_e": -2.22}, {"atom": "N", "depth_Å": 0.0, "off_the_line_by_Å": 1.88, "bonded_to": "3 B", "its_shortest_bond_Å": 1.44, "Bader_charge_e": -2.22}, {"atom": "B", "depth_Å": 0.0, "off_the_line_by_Å": 1.89, "bonded_to": "3 N", "its_shortest_bond_Å": 1.44, "Bader_charge_e": 2.22}], "the_hardest_collision": {"about": "The step with the greatest force on the projectile, before anything had left. Its potential energy counts from the slab at rest and the projectile far away, and is a single point in each method on r²SCAN's structures.", "fs": 28.5, "depth_Å": -0.96, "nearest_atom": "B", "distance_Å": 1.19, "r²SCAN_force_eV_per_Å": 21.2, "the_projectile's_kinetic_energy_eV": 2.0, "potential_energy_eV": {"r²SCAN": 1.89, "r²SCAN+rVV10": 1.81, "PBEsol": 1.06, "RPBE": 2.3}, "the_methods'_spread": "1.24 eV, which is 25% of the impact's energy"}, "afterwards": {"about": "The slab was relaxed in r²SCAN to forces of 0.06 eV/Å, which can leave a few tenths of an eV of strain. The lasting energy is that of this slab over the untouched slab's and the free projectile's. The other methods' are single points on r²SCAN's structures. One k-point couples the damage to its periodic images, so each method's value includes +0.00 eV, by which a shifted 2×2 mesh changes r²SCAN's on the same structures. Places are given less the layer's own drift and ripples.", "lasting_energy_eV (negative is downhill)": {"r²SCAN": -1.25, "r²SCAN+rVV10": -1.33, "PBEsol": -2.13, "RPBE": -1.33}, "methods_on_its_sign": "they agree", "the_projectile's_place": "-1.14 -0.04 1.27"}, "starting_structure": {"about": "36 atoms at and beneath the first contact, relaxed in r²SCAN. All places are in Cartesian Å, with x and y from the aim, and z from the host's top. The line of flight crosses x = y = 0 at z = 2.00.", "cell": [[18.754, -10.828, 0.0], [0.0, 21.655, 0.0], [0.0, 0.0, 14.0]], "r²SCAN_gap_on_these_k-points_eV": 5.44, "atoms": ["B 0.60 0.39 0.00", "N -0.65 -0.33 0.00", "N 1.85 -0.33 0.00", "B -0.65 -1.77 0.00", "N 0.60 1.84 0.00", "B -1.90 0.39 0.00", "B 1.85 -1.77 0.00", "N 0.60 -2.50 0.00", "B -0.65 2.56 0.00", "N -1.90 1.84 0.00", "B 3.10 0.39 0.00", "N -1.90 -2.50 0.00", "B 1.85 2.56 0.00", "N -3.15 -0.33 0.00", "N 3.10 1.84 0.00", "B -3.15 -1.77 0.00", "N 3.10 -2.50 0.00", "B 0.60 -3.94 0.00", "N -0.65 4.00 0.00", "B -3.15 2.56 0.00", "N 4.35 -0.33 0.00", "B -1.90 -3.94 0.00", "N 1.85 4.00 0.00", "B -4.40 0.39 0.00", "B 4.35 -1.77 0.00", "N -0.65 -4.66 0.00", "B 0.60 4.72 0.00", "N -4.40 1.84 0.00", "B 3.10 -3.94 0.00", "N 1.85 -4.66 0.00", "B 4.35 2.56 0.00", "N -4.40 -2.50 0.00", "B -1.90 4.72 0.00", "N -3.15 4.00 0.00", "B 5.60 0.39 0.00", "N -3.15 -4.66 0.00"]}, "run_times": ["r²SCAN relaxation in VASP (150 atoms): 1,069 s on 32 vCPUs (AMD EPYC).", "single points of a free atom or molecule in VASP, in several spin states (r²SCAN) (1 atoms): 85 s on 16 vCPUs (AMD EPYC).", "a leg of a r²SCAN trajectory in VASP, 4 runs (151 atoms): 2,265 to 7,744 s each on 32 vCPUs (AMD EPYC).", "single points in VASP (r²SCAN, r²SCAN+rVV10, PBEsol, RPBE), 3 runs (150 to 151 atoms): 311 to 1,167 s each on 32 vCPUs (AMD EPYC, Intel Xeon).", "single points of a free atom or molecule in VASP, in several spin states (r²SCAN, r²SCAN+rVV10, PBEsol, RPBE) (1 atoms): 234 s on 16 vCPUs (AMD EPYC).", "r²SCAN relaxation in VASP, after an impact (151 atoms): 2,124 s on 32 vCPUs (AMD EPYC).", "single point in VASP (r²SCAN), 2 runs (150 to 151 atoms): 452 to 691 s each on 32 vCPUs (AMD EPYC, Intel Xeon).", "r²SCAN single point in VASP, with Bader's charges by critic2 (150 atoms): 297 s on 32 vCPUs (Intel Xeon)."]}